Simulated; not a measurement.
{"material": "Cmc2₁ HfGeTe₄(010) on Fm-3m SrO(100)", "family": "junctions of semiconductors and insulators", "design": {"substrate": "SrO", "film": "HfGeTe4", "fit": 1}, "method": "One abrupt interface between two stoichiometric slabs in vacuum, at 0 K, with the film strained to the substrate. Indices are on the axes of each space group's standard setting. Each crystal was relaxed beforehand in r²SCAN+rVV10 in VASP. The learned potential PET-MAD ranked its faces and endings, and with D3 chose the arrangement, and but for magnetic metals and some other magnets set the film's thinning and inner displacements and each slab's far face, which DFT holds as they are. r²SCAN+rVV10 in our DFT code (PAW, 480 eV, dipole correction) relaxed up to 6 Å on each side of the interface, and the same atoms of each slab alone, for up to three pairs of endings. The values are those of the pair with the highest work of separation less the cost of its two cuts, which is the potential's less what the bare slabs gain in DFT. Band edges are those of the unstrained bulk crystals in HSE06, plus any spin–orbit shift from r²SCAN in VASP, lined up by the atoms' potentials in each slab's middle, and followed to the interface along any field there.", "check_against_measurements": {"summary": "The valence offsets were compared with published measurements on 103 pairs, whatever face was measured, and the conduction offsets on 40, many of them derived from measured gaps. They were 0.91 and 0.93 eV off (root mean square). Half of the valence offsets were within 0.38 eV, but 19 missed by over 1 eV, and the worst by 3.9 eV. Sorted afterwards, those with a face that is said to be made neutral by a partly filled plane, or with a warning of a field, did no better than predicting no change, and those with a gap of over 6 eV were about 1.2 eV off. The work and the dipole are unchecked. About a fifth of the library was added after this comparison: most of its magnets, ordered alloys and semimetals, every crystal of over 24 atoms, and those with Pr, Nd or a noble gas.", "properties": {"valence offset": {"bar": "missed, with a mean error in a change of 0.92 eV, against a bar of 0.35 and 1.76 for predicting no change", "least_change_taken_as_resolved": "0.95 eV"}, "conduction offset": {"bar": "missed, with a mean error in a change of 0.70 eV, against a bar of 0.35 and 1.42 for predicting no change", "least_change_taken_as_resolved": "0.95 eV"}}}, "known_limit": "Our DFT code often warns that a k-mesh, which is shifted off Γ, lacks the crystal's symmetry. For 107 bulk crystals with that warning, the HSE06 gaps were within 0.1 eV of VASP's. Its effect on the slabs is untested.", "warnings": ["Spin–orbit coupling may close or invert HfGeTe₄'s gap, which these edges don't allow for, so they may be out by a few tenths of an eV.", "Nothing tests how far the two crystals would react in time, or whether this interface could be grown. Other faces, endings or oxygen contents can give very different values."], "substrate": {"formula": "SrO", "space_group": "Fm-3m", "lattice_lengths_A": [5.149, 5.149, 5.149], "face": "(100)", "cells_in_the_ending": 1, "outer_planes_before_relaxing": "SrO, SrO at 2.6 Å", "on_the_relaxed_bare_face": "each element's outermost atom lies at a depth of 0.0 Å for Sr and 0.1 Å for O", "hse06_gap_eV": 4.77, "r2scan_rvv10_gap_without_spin_orbit_coupling_eV": 3.75, "spin_orbit_coupling_included": true, "bare_ionisation_energy_eV": 4.81, "bare_electron_affinity_eV": 0.04}, "film": {"formula": "HfGeTe4", "space_group": "Cmc2_1", "lattice_lengths_A": [3.98, 16.195, 11.036], "face": "(010)", "cells_in_the_ending": 1, "outer_planes_before_relaxing": "Te, Te at 1.3 Å, Te at 1.6 Å, Hf at 2.2 Å", "on_the_relaxed_bare_face": "each element's outermost atom lies at a depth of 0.0 Å for Te, 2.2 Å for Hf and 3.3 Å for Ge", "note": "The lattice lengths are the unstrained crystal's, and the bare levels the strained film's.", "hse06_gap_eV": 0.65, "r2scan_rvv10_gap_without_spin_orbit_coupling_eV": 0.48, "spin_orbit_coupling_included": true, "bare_ionisation_energy_eV": 4.63, "bare_electron_affinity_eV": 3.98}, "fit": "3 cells of HfGeTe₄(010) on 10 of SrO(100), with [100] along [01-2], in 132.6 Å² and 248 atoms; the film is strained by +4.3% and −3.6% in the plane and +0.0% along its normal", "values": {"valence_offset_eV": 1.23, "conduction_offset_eV": -2.89, "work_of_separation_J_per_m2": 0.26, "shortest_distance_across_A": 2.57, "interface_dipole_eV": 1.06, "alignment": "straddling (type I), with the lower conduction edge in HfGeTe₄ and the higher valence edge in HfGeTe₄"}, "standard_errors": {}, "definitions": {"valence_offset_eV": "The film's valence edge less the substrate's.", "conduction_offset_eV": "The film's conduction edge less the substrate's.", "work_of_separation_J_per_m2": "The energy to part the interface into two relaxed slabs, with the film still strained.", "shortest_distance_across_A": "The shortest distance between an atom of the substrate and one of the film.", "interface_dipole_eV": "How far joining raises the film's levels against the substrate's, from where a common vacuum level puts them."}, "search": ["the learned potential PET-MAD, with D3's dispersion, relaxed 32 placings, and has a work of separation of 0.36 J/m² for this one", "SrO ends, before relaxing and in one cell of its face, in SrO, SrO at 2.6 Å", "HfGeTe₄ ends, before relaxing and in one cell of its face, in Te, Te at 1.3 Å, Te at 1.6 Å, Hf at 2.2 Å"], "other_endings": [], "bonding": "shortest distance across 2.57 Å (Te–O, the film's atom first); contacts within 1.17 times their covalent radii and 0.7 Å of both atoms' shortest: Te–Sr 3.8 per nm² at 3.25–3.66 Å", "structure": {"cell_A": [[3.641, 10.922, 0.0], [-10.922, 3.641, 0.0], [0.0, 0.0, 56.0]], "symbols": "Sr O Sr O Sr O Sr O Sr O Sr O Sr O Sr O Sr O Sr O Sr O Sr O Sr O Sr O Sr O Sr O Sr O Sr O Sr O Sr O Sr O Sr O Sr O Sr O Sr O Sr O Sr O Sr O Sr O Sr O Sr O Sr O Sr O Sr O Sr O Sr O Sr O Sr O Sr O Sr O Sr O Sr O Sr O Sr O Sr O Sr O Sr O Sr O Sr O Sr O Sr O Sr O Sr O Sr O Sr O Sr O Sr O Sr O Sr O Sr O Sr O Sr O Sr O Sr O Sr O Sr O Sr O Sr O Sr O Sr O Te Te Te Hf Te Ge Ge Te Hf Te Te Te Te Te Te Hf Te Ge Ge Te Hf Te Te Te Te Te Te Hf Te Ge Ge Te Hf Te Te Te Te Te Te Hf Te Ge Ge Te Hf Te Te Te Te Te Te Hf Te Ge Ge Te Hf Te Te Te Te Te Te Hf Te Ge Ge Te Hf Te Te Te Te Te Te Hf Te Ge Ge Te Hf Te Te Te Te Te Te Hf Te Ge Ge Te Hf Te Te Te Te Te Te Hf Te Ge Ge Te Hf Te Te Te", "substrate_atoms": 140, "positions_from_the_learned_potential_A": [[-7.28, 3.64, 7.16], [-5.46, 5.46, 7.23], [-5.46, 5.46, 9.71], [-7.28, 3.64, 9.71], [-7.28, 3.64, 12.29], [-5.46, 5.46, 12.29], [-5.46, 5.46, 14.87], [-7.28, 3.64, 14.87], [-7.28, 3.64, 17.44], [-5.46, 5.46, 17.44], [-5.48, 5.46, 20.01], [-7.29, 3.64, 20.0], [-7.28, 3.65, 22.65], [-5.47, 5.46, 22.44], [-7.28, 7.28, 7.16], [-5.46, 9.1, 7.23], [-5.46, 9.1, 9.71], [-7.28, 7.28, 9.71], [-7.28, 7.28, 12.29], [-5.46, 9.1, 12.29], [-5.46, 9.1, 14.87], [-7.28, 7.28, 14.87], [-7.28, 7.28, 17.44], [-5.46, 9.1, 17.44], [-5.47, 9.1, 20.02], [-7.28, 7.28, 20.01], [-7.27, 7.27, 22.65], [-5.46, 9.1, 22.46], [-7.28, 10.92, 7.16], [-5.46, 12.74, 7.23], [-5.46, 12.74, 9.71], [-7.28, 10.92, 9.71], [-7.28, 10.92, 12.29], [-5.46, 12.74, 12.29], [-5.46, 12.74, 14.87], [-7.28, 10.92, 14.87], [-7.28, 10.92, 17.44], [-5.46, 12.74, 17.44], [-5.47, 12.75, 20.03], [-7.28, 10.92, 20.02], [-7.27, 10.91, 22.63], [-5.47, 12.74, 22.49], [-3.64, 3.64, 7.16], [-1.82, 5.46, 7.23], [-1.82, 5.46, 9.71], [-3.64, 3.64, 9.71], [-3.64, 3.64, 12.29], [-1.82, 5.46, 12.29], [-1.82, 5.46, 14.87], [-3.64, 3.64, 14.87], [-3.64, 3.64, 17.44], [-1.82, 5.46, 17.44], [-1.8, 5.46, 20.03], [-3.63, 3.64, 20.0], [-3.64, 3.66, 22.56], [-1.79, 5.45, 22.48], [-3.64, 7.28, 7.16], [-1.82, 9.1, 7.23], [-1.82, 9.1, 9.71], [-3.64, 7.28, 9.71], [-3.64, 7.28, 12.29], [-1.82, 9.1, 12.29], [-1.82, 9.1, 14.87], [-3.64, 7.28, 14.87], [-3.64, 7.28, 17.44], [-1.82, 9.1, 17.44], [-1.8, 9.1, 20.02], [-3.63, 7.29, 20.0], [-3.65, 7.32, 22.54], [-1.74, 9.06, 22.46], [-3.64, 10.92, 7.16], [-1.82, 12.74, 7.23], [-5.46, 1.82, 9.71], [-3.64, 10.92, 9.71], [-3.64, 10.92, 12.29], [-5.46, 1.82, 12.29], [-5.46, 1.82, 14.87], [-3.64, 10.92, 14.87], [-3.64, 10.92, 17.44], [-5.46, 1.82, 17.44], [-5.47, 1.82, 20.01], [-3.64, 10.92, 20.0], [-3.68, 10.97, 22.57], [-1.85, 12.73, 22.42], [3.64, 10.92, 7.16], [-9.1, 5.46, 7.23], [-9.1, 5.46, 9.71], [-0.0, 0.0, 9.71], [0.0, 0.0, 12.29], [-9.1, 5.46, 12.29], [-9.1, 5.46, 14.87], [0.0, 0.0, 14.87], [0.0, 0.0, 17.44], [-9.1, 5.46, 17.44], [-9.1, 5.46, 20.05], [3.64, 10.92, 20.03], [3.63, 10.91, 22.64], [-9.1, 5.45, 22.52], [-0.0, 3.64, 7.16], [-9.1, 9.1, 7.23], [1.82, 5.46, 9.71], [-0.0, 3.64, 9.71], [-0.0, 3.64, 12.29], [1.82, 5.46, 12.29], [1.82, 5.46, 14.87], [-0.0, 3.64, 14.87], [-0.0, 3.64, 17.44], [-9.1, 9.1, 17.44], [-9.1, 9.09, 20.05], [0.0, 3.64, 20.02], [0.0, 3.62, 22.67], [-9.08, 9.08, 22.52], [-0.0, 7.28, 7.16], [1.82, 9.1, 7.23], [1.82, 9.1, 9.71], [-0.0, 7.28, 9.71], [-0.0, 7.28, 12.29], [1.82, 9.1, 12.29], [1.82, 9.1, 14.87], [-0.0, 7.28, 14.87], [-0.0, 7.28, 17.44], [1.82, 9.1, 17.44], [1.82, 9.09, 20.05], [0.01, 7.27, 20.01], [0.03, 7.26, 22.66], [1.84, 9.09, 22.5], [-0.0, 10.92, 7.16], [-1.82, 1.82, 7.23], [-1.82, 1.82, 9.71], [-0.0, 10.92, 9.71], [-0.0, 10.92, 12.29], [-1.82, 1.82, 12.29], [-1.82, 1.82, 14.87], [-0.0, 10.92, 14.87], [-0.0, 10.92, 17.44], [-1.82, 1.82, 17.44], [-1.81, 1.82, 20.03], [0.01, 10.92, 20.01], [0.01, 10.92, 22.61], [-1.82, 1.82, 22.48], [-7.06, 13.16, 48.84], [1.52, 10.3, 47.62], [-7.54, 3.2, 47.29], [-10.47, 4.19, 46.68], [-4.14, 2.08, 45.67], [-4.09, 12.17, 45.51], [-1.66, 1.25, 44.85], [-6.57, 13.0, 44.66], [-4.39, 4.19, 43.65], [-1.48, 3.21, 43.07], [-7.0, 3.0, 42.77], [-4.7, 2.27, 41.46], [-10.16, 4.08, 40.83], [-1.53, 1.19, 39.52], [-4.52, 12.31, 39.22], [-7.43, 13.29, 38.64], [-3.54, 3.91, 37.57], [-7.13, 3.05, 37.44], [1.37, 10.34, 36.76], [-9.6, 3.9, 36.63], [-5.0, 2.37, 35.55], [-2.09, 1.39, 34.97], [-6.39, 4.82, 34.67], [-1.67, 11.37, 33.36], [-7.13, 13.19, 32.73], [1.5, 10.29, 31.42], [-7.56, 3.21, 31.12], [-10.46, 4.18, 30.55], [-4.12, 2.04, 29.57], [-4.09, 12.18, 29.36], [-1.65, 1.22, 28.7], [-6.56, 13.0, 28.52], [-4.43, 4.17, 27.61], [-1.42, 3.19, 26.9], [-6.95, 3.01, 26.45], [-4.48, 2.17, 25.54], [-8.28, 9.52, 48.84], [0.31, 6.66, 47.62], [-5.11, 10.49, 47.29], [-8.05, 11.47, 46.68], [-1.71, 9.36, 45.67], [-5.3, 8.53, 45.51], [0.76, 8.53, 44.85], [-7.78, 9.36, 44.66], [-1.96, 11.47, 43.65], [0.95, 10.49, 43.07], [-4.57, 10.28, 42.77], [-2.27, 9.55, 41.46], [-7.74, 11.36, 40.83], [0.89, 8.47, 39.52], [-5.74, 8.67, 39.22], [-8.64, 9.65, 38.64], [-1.11, 11.19, 37.57], [-4.7, 10.33, 37.44], [0.16, 6.7, 36.76], [-7.18, 11.18, 36.63], [-2.57, 9.65, 35.55], [0.34, 8.67, 34.97], [-3.97, 12.1, 34.67], [-2.88, 7.73, 33.36], [-8.34, 9.54, 32.73], [0.29, 6.65, 31.42], [-5.13, 10.49, 31.12], [-8.03, 11.46, 30.55], [-1.7, 9.34, 29.55], [-5.31, 8.52, 29.36], [0.77, 8.52, 28.71], [-7.79, 9.35, 28.52], [-2.01, 11.45, 27.57], [0.97, 10.46, 26.88], [-4.61, 10.34, 26.69], [-2.36, 9.53, 25.35], [-9.49, 5.88, 48.84], [-0.91, 3.02, 47.62], [-6.33, 6.84, 47.29], [-9.26, 7.83, 46.68], [-2.92, 5.72, 45.67], [-6.51, 4.89, 45.51], [-0.45, 4.89, 44.85], [-8.99, 5.72, 44.66], [-3.18, 7.83, 43.65], [-0.27, 6.85, 43.07], [-5.79, 6.64, 42.77], [-3.49, 5.91, 41.46], [-8.95, 7.72, 40.83], [-0.32, 4.83, 39.52], [-6.95, 5.03, 39.22], [-9.86, 6.01, 38.64], [-2.32, 7.55, 37.57], [-5.91, 6.69, 37.44], [-1.05, 3.06, 36.76], [-8.39, 7.54, 36.63], [-3.78, 6.01, 35.55], [-0.88, 5.03, 34.97], [-5.18, 8.46, 34.67], [-4.09, 4.09, 33.36], [-9.56, 5.9, 32.73], [-0.93, 3.01, 31.42], [-6.34, 6.85, 31.12], [-9.25, 7.82, 30.55], [-2.9, 5.71, 29.56], [-6.54, 4.89, 29.35], [-0.43, 4.9, 28.7], [-8.99, 5.71, 28.51], [-3.22, 7.84, 27.56], [-0.27, 6.88, 26.88], [-5.76, 6.67, 26.55], [-3.38, 5.79, 25.5]], "relaxed_positions_A": [[-7.28, 3.64, 7.16], [-5.46, 5.46, 7.23], [-5.46, 5.46, 9.71], [-7.28, 3.64, 9.71], [-7.28, 3.64, 12.29], [-5.46, 5.46, 12.29], [-5.46, 5.46, 14.87], [-7.28, 3.64, 14.87], [-7.28, 3.64, 17.44], [-5.46, 5.46, 17.44], [-5.48, 5.47, 19.99], [-7.28, 3.65, 20.04], [-7.29, 3.68, 22.59], [-5.46, 5.48, 22.45], [-7.28, 7.28, 7.16], [-5.46, 9.1, 7.23], [-5.46, 9.1, 9.71], [-7.28, 7.28, 9.71], [-7.28, 7.28, 12.29], [-5.46, 9.1, 12.29], [-5.46, 9.1, 14.87], [-7.28, 7.28, 14.87], [-7.28, 7.28, 17.44], [-5.46, 9.1, 17.44], [-5.48, 9.12, 20.0], [-7.28, 7.29, 20.04], [-7.28, 7.29, 22.6], [-5.46, 9.12, 22.45], [-7.28, 10.92, 7.16], [-5.46, 12.74, 7.23], [-5.46, 12.74, 9.71], [-7.28, 10.92, 9.71], [-7.28, 10.92, 12.29], [-5.46, 12.74, 12.29], [-5.46, 12.74, 14.87], [-7.28, 10.92, 14.87], [-7.28, 10.92, 17.44], [-5.46, 12.74, 17.44], [-5.48, 12.77, 20.0], [-7.28, 10.93, 20.04], [-7.28, 10.93, 22.6], [-5.48, 12.77, 22.48], [-3.64, 3.64, 7.16], [-1.82, 5.46, 7.23], [-1.82, 5.46, 9.71], [-3.64, 3.64, 9.71], [-3.64, 3.64, 12.29], [-1.82, 5.46, 12.29], [-1.82, 5.46, 14.87], [-3.64, 3.64, 14.87], [-3.64, 3.64, 17.44], [-1.82, 5.46, 17.44], [-1.8, 5.47, 20.02], [-3.63, 3.65, 20.02], [-3.64, 3.67, 22.5], [-1.8, 5.46, 22.52], [-3.64, 7.28, 7.16], [-1.82, 9.1, 7.23], [-1.82, 9.1, 9.71], [-3.64, 7.28, 9.71], [-3.64, 7.28, 12.29], [-1.82, 9.1, 12.29], [-1.82, 9.1, 14.87], [-3.64, 7.28, 14.87], [-3.64, 7.28, 17.44], [-1.82, 9.1, 17.44], [-1.8, 9.11, 20.03], [-3.62, 7.3, 20.03], [-3.7, 7.31, 22.5], [-1.72, 9.07, 22.64], [-3.64, 10.92, 7.16], [-1.82, 12.74, 7.23], [-5.46, 1.82, 9.71], [-3.64, 10.92, 9.71], [-3.64, 10.92, 12.29], [-5.46, 1.82, 12.29], [-5.46, 1.82, 14.87], [-3.64, 10.92, 14.87], [-3.64, 10.92, 17.44], [-5.46, 1.82, 17.44], [-5.46, 1.83, 20.0], [-3.63, 10.92, 20.03], [-3.73, 11.03, 22.52], [-1.85, 12.75, 22.45], [3.64, 10.92, 7.16], [-9.1, 5.46, 7.23], [-9.1, 5.46, 9.71], [-0.0, 0.0, 9.71], [0.0, 0.0, 12.29], [-9.1, 5.46, 12.29], [-9.1, 5.46, 14.87], [0.0, 0.0, 14.87], [0.0, 0.0, 17.44], [-9.1, 5.46, 17.44], [-9.1, 5.47, 20.03], [3.64, 10.93, 20.05], [3.65, 10.92, 22.61], [-9.1, 5.47, 22.5], [-0.0, 3.64, 7.16], [-9.1, 9.1, 7.23], [1.82, 5.46, 9.71], [-0.0, 3.64, 9.71], [0.0, 3.64, 12.29], [1.82, 5.46, 12.29], [1.82, 5.46, 14.87], [0.0, 3.64, 14.87], [0.0, 3.64, 17.44], [-9.1, 9.1, 17.44], [-9.1, 9.1, 20.03], [-0.0, 3.65, 20.05], [0.01, 3.62, 22.62], [-9.09, 9.09, 22.5], [-0.0, 7.28, 7.16], [1.82, 9.1, 7.23], [1.82, 9.1, 9.71], [-0.0, 7.28, 9.71], [0.0, 7.28, 12.29], [1.82, 9.1, 12.29], [1.82, 9.1, 14.87], [0.0, 7.28, 14.87], [0.0, 7.28, 17.44], [1.82, 9.1, 17.44], [1.83, 9.1, 20.03], [-0.01, 7.29, 20.06], [0.06, 7.24, 22.63], [1.83, 9.1, 22.49], [-0.0, 10.92, 7.16], [-1.82, 1.82, 7.23], [-1.82, 1.82, 9.71], [-0.0, 10.92, 9.71], [0.0, 10.92, 12.29], [-1.82, 1.82, 12.29], [-1.82, 1.82, 14.87], [0.0, 10.92, 14.87], [0.0, 10.92, 17.44], [-1.82, 1.82, 17.44], [-1.81, 1.82, 20.01], [-0.01, 10.92, 20.06], [0.05, 10.94, 22.58], [-1.83, 1.83, 22.49], [-7.07, 13.12, 48.82], [1.52, 10.26, 47.6], [-7.54, 3.16, 47.27], [-10.48, 4.14, 46.66], [-4.14, 2.03, 45.65], [-4.09, 12.12, 45.49], [-1.67, 1.21, 44.83], [-6.57, 12.96, 44.64], [-4.39, 4.14, 43.63], [-1.48, 3.17, 43.05], [-7.0, 2.96, 42.75], [-4.7, 2.23, 41.44], [-10.16, 4.04, 40.81], [-1.54, 1.15, 39.5], [-4.52, 12.27, 39.2], [-7.43, 13.25, 38.62], [-3.54, 3.86, 37.55], [-7.13, 3.01, 37.42], [1.37, 10.3, 36.74], [-9.6, 3.86, 36.61], [-5.0, 2.32, 35.53], [-2.09, 1.35, 34.95], [-6.39, 4.78, 34.65], [-1.67, 11.33, 33.34], [-7.13, 13.14, 32.71], [1.5, 10.25, 31.4], [-7.56, 3.17, 31.1], [-10.47, 4.13, 30.52], [-4.14, 1.99, 29.51], [-4.08, 12.12, 29.32], [-1.66, 1.17, 28.64], [-6.57, 12.96, 28.51], [-4.42, 4.11, 27.52], [-1.45, 3.14, 26.86], [-6.96, 2.95, 26.46], [-4.52, 2.13, 25.42], [-8.28, 9.48, 48.82], [0.3, 6.62, 47.6], [-5.12, 10.44, 47.27], [-8.05, 11.42, 46.66], [-1.71, 9.32, 45.65], [-5.3, 8.48, 45.49], [0.76, 8.49, 44.83], [-7.78, 9.31, 44.64], [-1.96, 11.43, 43.63], [0.94, 10.45, 43.05], [-4.57, 10.24, 42.75], [-2.28, 9.51, 41.44], [-7.74, 11.32, 40.81], [0.89, 8.43, 39.5], [-5.74, 8.63, 39.2], [-8.64, 9.61, 38.62], [-1.11, 11.15, 37.55], [-4.7, 10.29, 37.42], [0.16, 6.66, 36.74], [-7.18, 11.14, 36.61], [-2.57, 9.61, 35.53], [0.34, 8.63, 34.95], [-3.97, 12.06, 34.65], [-2.88, 7.69, 33.34], [-8.34, 9.5, 32.71], [0.28, 6.61, 31.4], [-5.13, 10.45, 31.1], [-8.04, 11.41, 30.52], [-1.71, 9.28, 29.46], [-5.29, 8.47, 29.31], [0.79, 8.46, 28.64], [-7.79, 9.3, 28.51], [-1.98, 11.4, 27.47], [0.94, 10.42, 26.84], [-4.57, 10.27, 26.72], [-2.44, 9.47, 25.07], [-9.49, 5.84, 48.82], [-0.91, 2.98, 47.6], [-6.33, 6.8, 47.27], [-9.26, 7.78, 46.66], [-2.92, 5.68, 45.65], [-6.52, 4.84, 45.49], [-0.45, 4.85, 44.83], [-9.0, 5.67, 44.64], [-3.18, 7.79, 43.63], [-0.27, 6.81, 43.05], [-5.79, 6.6, 42.75], [-3.49, 5.87, 41.44], [-8.95, 7.68, 40.81], [-0.32, 4.79, 39.5], [-6.95, 4.99, 39.2], [-9.86, 5.96, 38.62], [-2.32, 7.5, 37.55], [-5.92, 6.65, 37.42], [-1.06, 3.02, 36.74], [-8.39, 7.5, 36.61], [-3.78, 5.96, 35.53], [-0.88, 4.99, 34.95], [-5.18, 8.42, 34.65], [-4.1, 4.05, 33.34], [-9.56, 5.86, 32.71], [-0.93, 2.97, 31.4], [-6.34, 6.81, 31.1], [-9.26, 7.78, 30.52], [-2.92, 5.67, 29.48], [-6.53, 4.84, 29.33], [-0.44, 4.84, 28.63], [-9.01, 5.67, 28.5], [-3.19, 7.78, 27.44], [-0.28, 6.81, 26.83], [-5.75, 6.61, 26.53], [-3.4, 5.73, 25.37]], "largest_force_eV_per_A": 0.079}, "run_times": ["structure search with the learned potential PET-MAD and D3 (248 atoms): 455 s on 16 vCPUs (AMD EPYC).", "r²SCAN+rVV10 potentials and edges of a bulk crystal in our DFT code, 2 runs (2 to 12 atoms): 6 to 13 s each on 16 vCPUs (Intel Xeon).", "HSE06 band edges of a bulk crystal in our DFT code, 2 runs (2 to 12 atoms): 6 to 47 s each on 16 vCPUs (Intel Xeon).", "r²SCAN+rVV10 relaxation of a slab in our DFT code (248 atoms): 2,321 s on 60 vCPUs (Intel Xeon).", "r²SCAN+rVV10 single point of a slab in our DFT code, 3 runs (108 to 248 atoms): 29 to 864 s each on 16 vCPUs (AMD EPYC, Intel Xeon).", "r²SCAN+rVV10 relaxation of a slab in our DFT code, 2 runs (108 to 140 atoms): 104 to 243 s each on 16 vCPUs (AMD EPYC, Intel Xeon).", "r²SCAN+rVV10 relaxation of a slab in our DFT code, with no result as it stopped with an error, 2 runs: 682 to 881 s each on 16 vCPUs (Intel Xeon)."]}